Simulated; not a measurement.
{"series": "Clusters of 2 atoms on TiN(111), with a full layer of O in the places of the next N", "what_changes": "the metal", "about": "These values are gathered from the members' own records, and the series may have further members that aren't given here. A pair of members is compared in the methods that have both. The methods disagree on it if two put it in opposite orders, each by more than any stated margin, and it's otherwise too close to tell if one is within that margin. Signs are counted likewise. A percentage is null where the mean size is within the margin. Agreement between methods doesn't show that they're right.", "quantities": [{"quantity": "heaped less flat, for the whole cluster (positive if flat is lower), in eV", "methods_and_checks": ["Slab DFT in our DFT code, on the lowest flat and heaped clusters that a search with learned potentials and DFT found. Each semilocal method relaxed those, and any hybrid's or VASP's values are single points. A positive binding is a gain. One that breaks or much stretches a bond of the slab counts as reacted, and is used only where no other was found, or where most clusters react. A cluster is heaped if an atom sits on top of others, or stands over 1.2 Å above one and clearly further from the slab, so an upright one counts. Any other is called flat, and can be tilted, puckered or even three-dimensional. Either may be a saddle. This method missed our own marks against measurements. In r²SCAN+rVV10, dimers' binding on metals had a median error of 47% (0.09 eV; always guessing the measured median gives 34%), too strong in 6 of 14, with the right sign in 10 of 11 changes over 0.1 eV. Lone atoms' binding, nearly all on metals, had a median error of 26% (0.53 eV; always guessing the measured median gives 15%), too strong in 21 of 26, with the right sign in 48 of 62 changes over 0.1 eV. Whether the flat cluster of six is the lower gave the observed wetting in 50 of 59 pairs, and wrongly said 'wets' in 9 and 'does not wet' in 0, while guessing that metals alone are wetted gets 50. No nitride, silica or passivated face was among these. The search can miss a form's lowest cluster, and the slab, its mesh or a sheet's cell can be too small. A search of twice the effort from another seed, on 25 random pairs whose surface mostly stays intact, ended over 0.1 eV lower for 8 of 129 structures and as much higher for 1 (by at most 1.2 eV, or 11% of that one's binding against free atoms). It found 6 forms that the first hadn't, and missed 3. With a denser mesh (and a metal one layer thicker) or a wider sheet, the binding per atom of 12 clusters of four against free atoms moved by at most 0.09 eV (2%). Heaped less flat moved by at most 0.11 eV (10% of its mean size), but for one case whose new search missed the lowest heap, by 2.0 eV."], "members": [{"member": "Ag", "r²SCAN+rVV10": 0.25, "PBEsol": 0.03}, {"member": "Al", "r²SCAN+rVV10": 1.23, "RPBE": 0.71, "PBEsol": 1.3}, {"member": "Co", "r²SCAN+rVV10": 0.73, "RPBE": 0.04}, {"member": "Cu", "r²SCAN+rVV10": 0.38, "RPBE": -0.13, "PBEsol": 0.21}, {"member": "Fe", "r²SCAN+rVV10": 0.63, "RPBE": 0.33}, {"member": "Ir", "note": "A reacted structure lies 1.4 eV lower in r²SCAN+rVV10. Its own record lists doubts.", "r²SCAN+rVV10": 0.32, "PBEsol": 0.58}, {"member": "Mn", "r²SCAN+rVV10": 1.36, "RPBE": 0.54, "PBEsol": 1.08}, {"member": "Mo", "r²SCAN+rVV10": 0.64, "RPBE": 0.3, "PBEsol": 0.61}, {"member": "Ni", "note": "Its own record lists doubts.", "r²SCAN+rVV10": 0.51, "RPBE": 0.3}, {"member": "Pt", "note": "A reacted structure lies 2.3 eV lower in r²SCAN+rVV10. Its own record lists doubts.", "r²SCAN+rVV10": 0.08, "RPBE": -0.39, "PBEsol": 0.12}, {"member": "Rh", "note": "A reacted structure lies 0.6 eV lower in r²SCAN+rVV10. Its own record lists doubts.", "r²SCAN+rVV10": 0.97, "RPBE": 0.25, "PBEsol": 1.12}, {"member": "Sn", "note": "Its own record lists doubts.", "r²SCAN+rVV10": 1.33, "PBEsol": 1.55}, {"member": "Ta", "note": "A reacted structure lies 3.6 eV lower in r²SCAN+rVV10. Its own record lists doubts.", "r²SCAN+rVV10": 1.25, "RPBE": 0.81, "PBEsol": 1.29}, {"member": "Ti", "r²SCAN+rVV10": 2.94, "RPBE": 2.63, "PBEsol": 3.67}, {"member": "W", "note": "A reacted structure lies 2.0 eV lower in r²SCAN+rVV10. Its own record lists doubts.", "r²SCAN+rVV10": 0.94, "RPBE": 0.45, "PBEsol": 0.77}, {"member": "Zn", "r²SCAN+rVV10": 0.29, "RPBE": -0.11, "PBEsol": 0.23}], "agreement": {"margin": 0.05, "PBEsol against r²SCAN+rVV10": {"on_each_member's_sign": {"agree": 12, "disagree": 0, "too_close_to_tell": 1}, "on_each_pair's_order": {"agree": 66, "disagree": 4, "too_close_to_tell": 8}, "mean_difference": 0.0446, "mean_absolute_difference_as_percent_of_the_mean_size": 20.4, "mean_absolute_difference_in_changes_between_members_as_percent_of_their_mean_size": 35.7}, "RPBE against r²SCAN+rVV10": {"on_each_member's_sign": {"agree": 9, "disagree": 3, "too_close_to_tell": 1}, "on_each_pair's_order": {"agree": 64, "disagree": 6, "too_close_to_tell": 8}, "mean_difference": -0.478, "mean_absolute_difference_as_percent_of_the_mean_size": 52.1, "mean_absolute_difference_in_changes_between_members_as_percent_of_their_mean_size": 27.8}}}, {"quantity": "binding per atom, against lone adatoms, in eV", "methods_and_checks": ["Slab DFT in our DFT code, on the lowest flat and heaped clusters that a search with learned potentials and DFT found. Each semilocal method relaxed those, and any hybrid's or VASP's values are single points. A positive binding is a gain. One that breaks or much stretches a bond of the slab counts as reacted, and is used only where no other was found, or where most clusters react. A cluster is heaped if an atom sits on top of others, or stands over 1.2 Å above one and clearly further from the slab, so an upright one counts. Any other is called flat, and can be tilted, puckered or even three-dimensional. Either may be a saddle. This method missed our own marks against measurements. In r²SCAN+rVV10, dimers' binding on metals had a median error of 47% (0.09 eV; always guessing the measured median gives 34%), too strong in 6 of 14, with the right sign in 10 of 11 changes over 0.1 eV. Lone atoms' binding, nearly all on metals, had a median error of 26% (0.53 eV; always guessing the measured median gives 15%), too strong in 21 of 26, with the right sign in 48 of 62 changes over 0.1 eV. Whether the flat cluster of six is the lower gave the observed wetting in 50 of 59 pairs, and wrongly said 'wets' in 9 and 'does not wet' in 0, while guessing that metals alone are wetted gets 50. No nitride, silica or passivated face was among these. The search can miss a form's lowest cluster, and the slab, its mesh or a sheet's cell can be too small. A search of twice the effort from another seed, on 25 random pairs whose surface mostly stays intact, ended over 0.1 eV lower for 8 of 129 structures and as much higher for 1 (by at most 1.2 eV, or 11% of that one's binding against free atoms). It found 6 forms that the first hadn't, and missed 3. With a denser mesh (and a metal one layer thicker) or a wider sheet, the binding per atom of 12 clusters of four against free atoms moved by at most 0.09 eV (2%). Heaped less flat moved by at most 0.11 eV (10% of its mean size), but for one case whose new search missed the lowest heap, by 2.0 eV."], "members": [{"member": "Ag", "r²SCAN+rVV10": 0.12, "RPBE": 0.34, "PBEsol": 0.14}, {"member": "Al", "r²SCAN+rVV10": -0.2, "RPBE": -0.13, "PBEsol": -0.09}, {"member": "Au", "note": "Its own record lists doubts.", "r²SCAN+rVV10": 1.14, "RPBE": 1.12, "PBEsol": 1.18}, {"member": "Co", "r²SCAN+rVV10": -0.17, "RPBE": -0.17}, {"member": "Cu", "r²SCAN+rVV10": 0.01, "RPBE": 0.28, "PBEsol": -0.1}, {"member": "Fe", "r²SCAN+rVV10": -0.2, "RPBE": -0.17}, {"member": "In", "r²SCAN+rVV10": -0.12, "PBEsol": -0.13}, {"member": "Ir", "note": "A reacted structure lies 1.4 eV lower in r²SCAN+rVV10. Its own record lists doubts.", "r²SCAN+rVV10": 1.49, "PBEsol": 1.49}, {"member": "Mg", "r²SCAN+rVV10": -0.21, "RPBE": -0.22, "PBEsol": -0.26}, {"member": "Mn", "r²SCAN+rVV10": -0.06, "RPBE": -0.18, "PBEsol": -0.26}, {"member": "Mo", "r²SCAN+rVV10": 0.15, "RPBE": 0.13, "PBEsol": -0.21}, {"member": "Ni", "note": "Its own record lists doubts.", "r²SCAN+rVV10": -0.02, "RPBE": -0.09}, {"member": "Pd", "note": "Its own record lists doubts.", "r²SCAN+rVV10": 0.14, "RPBE": 0.13, "PBEsol": 0.14}, {"member": "Pt", "note": "A reacted structure lies 2.3 eV lower in r²SCAN+rVV10. Its own record lists doubts.", "r²SCAN+rVV10": 0.81, "PBEsol": 0.86}, {"member": "Rh", "note": "A reacted structure lies 0.6 eV lower in r²SCAN+rVV10. Its own record lists doubts.", "r²SCAN+rVV10": 0.19, "RPBE": 0.24, "PBEsol": 0.0}, {"member": "Sb", "r²SCAN+rVV10": 1.04, "RPBE": 1.02, "PBEsol": 0.94}, {"member": "Sn", "note": "Its own record lists doubts.", "r²SCAN+rVV10": -0.38, "PBEsol": -0.36}, {"member": "Ta", "note": "A reacted structure lies 3.6 eV lower in r²SCAN+rVV10. Its own record lists doubts.", "r²SCAN+rVV10": -0.82, "RPBE": -0.94, "PBEsol": -1.15}, {"member": "Ti", "r²SCAN+rVV10": -0.48, "RPBE": -0.54, "PBEsol": -0.52}, {"member": "W", "note": "A reacted structure lies 2.0 eV lower in r²SCAN+rVV10. Its own record lists doubts.", "r²SCAN+rVV10": 0.19, "RPBE": 0.07, "PBEsol": -0.24}, {"member": "Zn", "r²SCAN+rVV10": 0.57, "RPBE": 0.02, "PBEsol": 0.57}], "agreement": {"margin": 0.04, "PBEsol against r²SCAN+rVV10": {"on_each_member's_sign": {"agree": 14, "disagree": 2, "too_close_to_tell": 2}, "on_each_pair's_order": {"agree": 128, "disagree": 12, "too_close_to_tell": 13}, "mean_difference": -0.0878, "mean_absolute_difference_as_percent_of_the_mean_size": 25.4, "mean_absolute_difference_in_changes_between_members_as_percent_of_their_mean_size": 24.9}, "RPBE against r²SCAN+rVV10": {"on_each_member's_sign": {"agree": 14, "disagree": 0, "too_close_to_tell": 3}, "on_each_pair's_order": {"agree": 104, "disagree": 13, "too_close_to_tell": 19}, "mean_difference": -0.0282, "mean_absolute_difference_as_percent_of_the_mean_size": 30.8, "mean_absolute_difference_in_changes_between_members_as_percent_of_their_mean_size": 32.0}}}, {"quantity": "energy per atom over the bulk metal, in eV", "methods_and_checks": ["Slab DFT in our DFT code, on the lowest flat and heaped clusters that a search with learned potentials and DFT found. Each semilocal method relaxed those, and any hybrid's or VASP's values are single points. A positive binding is a gain. One that breaks or much stretches a bond of the slab counts as reacted, and is used only where no other was found, or where most clusters react. A cluster is heaped if an atom sits on top of others, or stands over 1.2 Å above one and clearly further from the slab, so an upright one counts. Any other is called flat, and can be tilted, puckered or even three-dimensional. Either may be a saddle. This method missed our own marks against measurements. In r²SCAN+rVV10, dimers' binding on metals had a median error of 47% (0.09 eV; always guessing the measured median gives 34%), too strong in 6 of 14, with the right sign in 10 of 11 changes over 0.1 eV. Lone atoms' binding, nearly all on metals, had a median error of 26% (0.53 eV; always guessing the measured median gives 15%), too strong in 21 of 26, with the right sign in 48 of 62 changes over 0.1 eV. Whether the flat cluster of six is the lower gave the observed wetting in 50 of 59 pairs, and wrongly said 'wets' in 9 and 'does not wet' in 0, while guessing that metals alone are wetted gets 50. No nitride, silica or passivated face was among these. The search can miss a form's lowest cluster, and the slab, its mesh or a sheet's cell can be too small. A search of twice the effort from another seed, on 25 random pairs whose surface mostly stays intact, ended over 0.1 eV lower for 8 of 129 structures and as much higher for 1 (by at most 1.2 eV, or 11% of that one's binding against free atoms). It found 6 forms that the first hadn't, and missed 3. With a denser mesh (and a metal one layer thicker) or a wider sheet, the binding per atom of 12 clusters of four against free atoms moved by at most 0.09 eV (2%). Heaped less flat moved by at most 0.11 eV (10% of its mean size), but for one case whose new search missed the lowest heap, by 2.0 eV."], "members": [{"member": "Ag", "r²SCAN+rVV10": 1.77, "RPBE": 1.14, "PBEsol": 1.84}, {"member": "Al", "r²SCAN+rVV10": 0.21, "RPBE": 0.28, "PBEsol": 0.16}, {"member": "Au", "note": "Its own record lists doubts.", "r²SCAN+rVV10": 2.08, "RPBE": 1.29, "PBEsol": 2.02}, {"member": "Co", "r²SCAN+rVV10": 2.21, "RPBE": 2.45}, {"member": "Cu", "r²SCAN+rVV10": 2.13, "RPBE": 1.68, "PBEsol": 2.16}, {"member": "Fe", "r²SCAN+rVV10": 2.17, "RPBE": 2.13}, {"member": "Ir", "note": "A reacted structure lies 1.4 eV lower in r²SCAN+rVV10. Its own record lists doubts.", "r²SCAN+rVV10": 4.46, "PBEsol": 4.64}, {"member": "Mg", "r²SCAN+rVV10": -0.74, "RPBE": -0.49, "PBEsol": -0.65}, {"member": "Mo", "r²SCAN+rVV10": 3.19, "RPBE": 3.01, "PBEsol": 3.34}, {"member": "Ni", "note": "Its own record lists doubts.", "r²SCAN+rVV10": 2.35, "RPBE": 2.31}, {"member": "Pd", "note": "Its own record lists doubts.", "r²SCAN+rVV10": 2.48, "RPBE": 2.11, "PBEsol": 2.53}, {"member": "Pt", "note": "A reacted structure lies 2.3 eV lower in r²SCAN+rVV10. Its own record lists doubts.", "r²SCAN+rVV10": 3.5, "RPBE": 2.96, "PBEsol": 3.53}, {"member": "Rh", "note": "A reacted structure lies 0.6 eV lower in r²SCAN+rVV10. Its own record lists doubts.", "r²SCAN+rVV10": 3.27, "RPBE": 3.15, "PBEsol": 3.39}, {"member": "Ta", "note": "A reacted structure lies 3.6 eV lower in r²SCAN+rVV10. Its own record lists doubts.", "r²SCAN+rVV10": 3.3, "RPBE": 3.14, "PBEsol": 3.3}, {"member": "Ti", "r²SCAN+rVV10": 0.1, "RPBE": 0.22, "PBEsol": 0.01}, {"member": "W", "note": "A reacted structure lies 2.0 eV lower in r²SCAN+rVV10. Its own record lists doubts.", "r²SCAN+rVV10": 4.29, "RPBE": 4.06, "PBEsol": 4.34}, {"member": "Zn", "r²SCAN+rVV10": 0.95, "RPBE": 0.71, "PBEsol": 0.95}], "agreement": {"margin": 0.04, "RPBE against r²SCAN+rVV10": {"on_each_member's_sign": {"agree": 16, "disagree": 0}, "on_each_pair's_order": {"agree": 110, "disagree": 6, "too_close_to_tell": 4}, "mean_difference": -0.194, "mean_absolute_difference_as_percent_of_the_mean_size": 12.9, "mean_absolute_difference_in_changes_between_members_as_percent_of_their_mean_size": 22.7}, "PBEsol against r²SCAN+rVV10": {"on_each_member's_sign": {"agree": 13, "disagree": 0, "too_close_to_tell": 1}, "on_each_pair's_order": {"agree": 89, "disagree": 0, "too_close_to_tell": 2}, "mean_difference": 0.0407, "mean_absolute_difference_as_percent_of_the_mean_size": 3.0, "mean_absolute_difference_in_changes_between_members_as_percent_of_their_mean_size": 4.9}}}]}